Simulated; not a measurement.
{"film": "amorphous In–Ga–Zn oxide (In:Ga:Zn = 1:3:2)", "defect": "one F in place of an O", "series": "F atoms in place of O in amorphous In–Ga–Zn oxide (In:Ga:Zn = 1:3:2), from site to site", "method": "Plane-wave PAW DFT in our DFT code, at the one k-point (¼, ¼, ¼) and at the film's own fixed lattice. r²SCAN found the structures, with the middle of a smooth cutoff at 330 eV in the searches and then at 540 eV. HSE06, DD-PBE0 and HISS are single points at those structures, at 510 eV. DD-PBE0 has 1/ε∞ = 0.294 of exact exchange, by the film's calculated ε∞, and HISS is a double range-separated hybrid. An even number of electrons was relaxed without spin, and then tested for a lower magnetic state in r²SCAN, but not in the hybrids. \"HSE06, relaxed\" is no single point, but has each structure converged again in HSE06. At each charge DFT relaxed starting structures about the site. Where a first round of those gave a form of the wanted sort, with an even number of electrons, a learned potential proposed more. The lowest form of that sort was taken, which needn't be the lowest in the cell. Where hops were searched, it then settled, step by step, into any lower minimum that it reaches with its charge kept, either over less than 0.2 eV or, if that minimum is no hop away, by a way no higher than its lowest hop. The film wasn't annealed about it. At +1 it's the ion F⁻ at the chosen O's site, or within 2.5 Å of it. At −1, r²SCAN searched for a form that traps two further electrons on metals, of which one lies within 4.2 Å of that site or of the ion. Where there is none, or the level (+1/−1) lies over the conduction edge, it's a shallow donor as far as this search shows, and any such trap is at most metastable. Its starts had the ion at or beside its site, so that form and level are for an ion that has had no time to diffuse away. Parting into a neutral vacancy and a distant ion is often lower, and is estimated apart, where both were calculated. That adds the vacancy's formation energy to that of the added ion that is its cell's lowest in r²SCAN, with no interaction or barrier. Charge 0 wasn't searched, since all three traps of one electron that we tested gave it to the band in a larger cell. A hop moves the defect by over 1.5 Å, or changes which anions are bonded to each other. It keeps its charge all the way, and in r²SCAN has a barrier back of at least 0.15 eV. Ways on which the charge leaves for a band weren't aimed at, and don't count. A move of under 2.5 Å counts only if the ion both loses a metal and gains one. Changing places with an O was hardly searched. A hop may only cross the void that it's in, and leaving that can take several times as much, so the lowest doesn't show how mobile it is. Its hops were aimed at places between the film's atoms. Most leave its own site vacant, though an O may move in. Those by way of a second vacancy, which may be far lower, weren't searched. A hop's barrier is r²SCAN's highest saddle over the start, with no zero-point energy or correction for images. Where it has several, those within 0.1 eV of that one were tested too, and some lower ones, as where its prefactor is large. Its rate adds the waiting time over any of them that lengthens the wait by a quarter or more in some method. An untested one may still be the slowest. A rate is along that one way, and counts no time in any minimum but the start. A hop's end may fall further. A single hop may be undone, so these aren't the activation energies of diffusion. Climbing-image nudged elastic bands (NEBs) ran towards the likeliest neighbouring minima. A saddle was sought at each hump, and any that converged was relaxed down both sides, until saddles, or NEBs with no hump, joined the two ends, or a few rounds had run. The lowest hops found are given, with each sort of end in turn. Rates are from harmonic transition-state theory with quantum modes and no thermal expansion, times Skodje and Truhlar's tunnelling factor for a parabolic barrier. A prefactor is one saddle's rate divided by exp(−barrier/kT), so it includes the zero-point energy, which the barrier leaves out. Every method's rate has r²SCAN's prefactor, in which any other mode within 15 cm⁻¹ of zero counts as 15. The modes are the whole cell's, at the lower cutoff. Structures and charges are r²SCAN's. A way that was still unjoined after a few rounds of NEBs was dropped, unless those put it under every joined hop, in which case more were run. In, Ga and Zn count as bonded to O, F or N within 2.65, 2.35 and 2.5 Å, and to Cl within 0.35 more. Two anions are bonded within 2.1 Å, or 2.3 with Cl. A metal's count of O leaves out an added O₂. Its bond to O is broken or made if it passes that length by 0.15 Å on both sides.", "film's_making": "The film is modelled by 8 cubic, periodic and stoichiometric cells of 168 atoms, with no surface and no hydrogen of their own. A learned potential cooled each from a melt, at 10 K/ps from 1,900 to 700 K, at no pressure. r²SCAN relaxed the cells to zero pressure, though a cube keeps a shear stress of about 1 GPa, and aged them: it put a vacancy (neutral, and +2) or a proton at each O, or a hydride beside each metal atom, relaxed, undid that and relaxed again, and kept any form that was over 0.04 eV lower with no O–O or metal–metal bond. A wider search can still find lower ones. A sputtered or ALD film isn't made so, and its structure may differ.", "known_errors": "At 14 sites of seven such defects in two compositions, r²SCAN's search was repeated with about twice the starts and paths. Two, of F and Cl in an O's place, found lower starts and hadn't ended. Of the others' 14 lowest barriers, eight stayed within 0.05 eV, and six fell, by 3 to 23%, so a lower hop is often missed. Converged again in cells four times as large, in r²SCAN at the lower cutoff, 13 barriers moved by 0.06 eV (root mean square; 4% of their mean), and one of them by about 20%. Another, which moves 26 atoms, didn't converge there. At the same structures, 94 r²SCAN barriers, none of them O₂'s, differed in VASP by 0.05 eV (root mean square; 4% of their mean), and the oxide ion's by 9%. Against the RPA at the same structures, 131 barriers of F, Cl, N₂ and the oxide ion differed by 8% in r²SCAN, 4% in HSE06, 5% in DD-PBE0 and 14% in HISS (root mean squares, over their mean of 1.3 eV). These defects' prefactors weren't tested, and nor was the harmonic approximation.", "lab_check": "We know of no measured barrier or rate that is surely this defect's, so these values are unchecked.", "cell": {"atoms": "In12 Ga36 Zn24 O96", "side_Å": 12.81, "film's_density_g/cm³": 5.48}, "site": "cell 2, site 85 (GaZn3), an O that was chosen at random, apart from its cell's others", "charges": [{"charge": "+1", "start": {"it_is": "a fluoride ion", "its_anions": [{"atom": "F", "its_metals_(and_how_many_O_each_has)": "Ga at 1.89 Å (3 O), Zn at 2.19 Å (5 O), Zn at 2.19 Å (4 O), Zn at 2.22 Å (4 O)", "Bader_charge_e": -0.79}]}, "search": "18 relaxations at neighbouring places, 16 NEBs and 21 saddles, some of which may be the same", "hops": [{"hop": "F moves to another place", "its_move_Å": 2.93, "its_metals": {"kept": "Zn", "lost": "GaZn2", "gained": "InZn"}, "from_its_site_at_the_start_and_the_end_Å": [0.1, 2.9], "an_O_ends_within_1_Å_of_where_it_was": false, "saddles_on_the_way": 4, "film's_change": {"furthest_move": "F by 2.93 Å", "move_over_0.5_Å": "1 F, 5 O and 2 Ga", "bonds_broken": "1 In–O, 1 Ga–O and 3 Zn–O", "bonds_made": "4 Ga–O and 3 Zn–O"}, "saddle": {"its_unstable_mode_moves_most": "O", "its_anions": [{"atom": "F", "its_metals_(and_how_many_O_each_has)": "Zn at 2.02 Å (4 O), Ga at 2.04 Å (4 O), Zn at 2.14 Å (5 O), Zn at 2.20 Å (4 O)", "Bader_charge_e": -0.8}], "moving_O's_metals": "Ga at 1.81 Å (4 O), Zn at 1.96 Å (4 O), Zn at 2.40 Å (5 O), Zn at 2.44 Å (5 O)", "atoms_within_3.5_Å_of_the_moving_O_xyz": "O 0.00 0.00 0.00; Ga -0.80 0.56 1.53; Zn 0.46 0.76 -1.75; Zn 1.71 -1.50 0.76; Zn -1.55 -1.83 -0.49; F 0.52 -0.75 2.37; O 0.29 -2.50 -0.35; O -1.00 1.98 -1.79; O -2.51 1.22 0.79; O 1.24 -0.65 -2.82; Ga -2.59 1.58 -1.03; O -0.30 2.04 2.53; Ga 1.29 -2.30 -1.95; O -1.96 -0.41 2.74", "imaginary_wavenumber_cm⁻¹": 137}, "end": {"it_is": "a fluoride ion", "its_anions": [{"atom": "F", "its_metals_(and_how_many_O_each_has)": "Zn at 2.02 Å (4 O), In at 2.18 Å (5 O), Zn at 2.30 Å (4 O)", "Bader_charge_e": -0.8}]}, "end_over_the_start_eV": {"r²SCAN": 1.07, "HSE06": 1.12, "DD-PBE0": 1.18, "HISS": 1.34, "HSE06, relaxed": 1.11}, "barrier_eV": {"r²SCAN": 1.55, "HSE06": 1.55, "DD-PBE0": 1.57, "HISS": 1.69, "HSE06, relaxed": 1.54}, "barrier's_range_across_methods": {"eV": 0.15, "percent_of_their_mean": 10}, "zero-point_change_eV": -0.01, "rates": {"100 °C": {"prefactor_THz": 14.0, "log10_of_the_rate_per_second": {"r²SCAN": -7.8, "HSE06": -7.7, "DD-PBE0": -8.1, "HISS": -9.7, "HSE06, relaxed": -7.6}, "range_in_decades": 2.1}, "250 °C": {"prefactor_THz": 15.0, "log10_of_the_rate_per_second": {"r²SCAN": -1.7, "HSE06": -1.7, "DD-PBE0": -2.0, "HISS": -3.1, "HSE06, relaxed": -1.7}, "range_in_decades": 1.5}, "400 °C": {"prefactor_THz": 15.0, "log10_of_the_rate_per_second": {"r²SCAN": 1.6, "HSE06": 1.6, "DD-PBE0": 1.4, "HISS": 0.5, "HSE06, relaxed": 1.7}, "range_in_decades": 1.1}}}], "barriers_of_the_other_hops_that_were_found,_in_r²SCAN_at_the_lower_cutoff_eV": [1.76, 2.07, 2.23, 2.26, 2.27, 2.32]}], "note_on_the_runs": "A run of rough relaxations has up to four, with the time of all and the steps of the longest.", "run_times": ["rough r²SCAN relaxations of a search, in our DFT code, 5 runs (168 atoms): 621 to 1,116 s each on 4 vCPUs (AMD EPYC, Intel Xeon).", "rough r²SCAN bands, with their saddles and descents, in our DFT code, 16 runs (168 atoms): 578 to 5,810 s each on 4 vCPUs (AMD EPYC, Intel Xeon).", "r²SCAN saddle search and single point, in our DFT code (168 atoms): 308 s on 8 vCPUs (Intel Xeon).", "single points in HSE06, DD-PBE0, HISS, with the search for lower states, in our DFT code, 2 runs (168 atoms): 752 to 916 s each on 16 vCPUs (AMD EPYC, Intel Xeon).", "HSE06 saddle search and single point, in our DFT code (168 atoms): 777 s on 16 vCPUs (AMD EPYC).", "r²SCAN relaxation and single point, in our DFT code (168 atoms): 291 s on 8 vCPUs (Intel Xeon).", "HSE06 relaxation and single point, in our DFT code (168 atoms): 365 s on 16 vCPUs (AMD EPYC).", "the whole cell's rough r²SCAN force constants, by finite differences, in our DFT code, 2 runs (168 atoms): 13,609 to 14,302 s each on 4 vCPUs (AMD EPYC)."]}